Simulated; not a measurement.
{"formula": "FrCeCuTe3", "space_group": "Cmcm", "property": "Bader charges", "method": {"name": "r²SCAN+rVV10, with Bader's analysis of the density", "program": "our DFT code", "known_error": "In our tests on over 100 crystals, our DFT code's and VASP's mean charges of an element differed by 0.01 e in the median, and by about 0.3 e at most, in perchlorates, where our DFT code's match a calculation with all the electrons."}, "notes": ["Sites are numbered by element in the order of the structure's list, and are given only where an element's atoms differ by 0.05 e or more.", "A Bader charge is not an oxidation state: in a salt it's usually smaller, and in an alloy it also counts how the atoms share the space.", "Our own script averages the atoms' charges, and gives any maximum of the density on a bond between two like atoms of a non-metal or metalloid to those atoms.", "The values leave out spin–orbit coupling.", "The remaining notes are on the crystal's structure and ground state.", "Nearly all the compounds of Fr from which the hull is built are copies of like elements' compounds, so a missing competing phase is likelier than usual.", "r²SCAN leaves the 4f electron of trivalent Ce at the Fermi level, which can make an insulator a metal. A partly filled 4f shell has several states in r²SCAN, and a calculation can end in one that is up to 0.1 eV per atom above the lowest.", "r²SCAN+rVV10 puts Cu's and Ag's filled d levels too high, so such a compound's gap is typically 0.6 to 1.1 eV too narrow, and can close.", "With spin–orbit coupling a gap in r²SCAN+rVV10 is usually too narrow, so it needn't be nearer the real one than the gap without."], "caution": "The crystal's structure or ground state is in some doubt; see the notes after the results.", "structure": {"cell": {"a": 4.384, "b": 17.039, "c": 11.506}, "sites": [["Fr", "4c", 0, 0.2591, 0.25], ["Ce", "4a", 0, 0, 0], ["Cu", "4c", 0, 0.5339, 0.25], ["Te", "4c", 0, 0.9443, 0.25], ["Te", "8f", 0, 0.3801, 0.5622]], "relaxed_in": "r²SCAN+rVV10", "starting_structure": "a guess, made by putting other elements into another crystal's structure, with its cell estimated from like compounds, by learned potentials and a fit to DFT's volumes"}, "values": {"mean_charges_e": {"Fr": 0.78, "Ce": 1.67, "Cu": 0.18, "Te": -0.88}, "charges_of_unlike_sites_e": {"Te1": -0.83, "Te2": -0.9}, "mean_basin_volumes_Å3": {"Fr": 43.2, "Ce": 20.8, "Cu": 16.7, "Te": 44.7}}, "ground_state": {"method": "r²SCAN+rVV10", "program": "our DFT code", "energy_above_hull_meV_per_atom": 0, "magnetic_order": "none"}, "notes_on_the_results": {"notes": ["The remaining notes are on the crystal's structure and ground state.", "Its Ce comes out tetravalent, with no moment, which is doubtful in a compound without N, O, F or Cl: in our tests Ce was trivalent in all 30 such compounds that had a gap and a measured structure, though most of their formulas ask for that. So the real crystal, if it exists, may have moments on Ce, and then a narrower gap or none, whatever the method's usual error."]}, "run_times": {"this_property": ["Our DFT code, r²SCAN+rVV10 single point with Bader charges (12 atoms, 120 k-points): 3.2 min on 4 vCPUs (Intel Xeon)."]}}